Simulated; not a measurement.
{"series": "Thermal ALD from Mo(N(CH3)2)4 and SiHCl3 and then H2", "what_changes": "the film or its face", "about": "These values are gathered from the members' own records, and the series may have further members that aren't given here. A pair of members is compared in the methods that have both. The methods disagree on it if two put it in opposite orders, each by more than any stated margin, and it's otherwise too close to tell if one is within that margin. Signs are counted likewise. A percentage is null where the mean size is within the margin. Agreement between methods doesn't show that they're right.", "quantities": [{"quantity": "the lowest temperature at which the precursor by itself goes on depositing its metal, or a carbide, nitride, oxide or phosphide of it, in K", "methods_and_checks": ["Our own mean-field simulations of thermal ALD on one face of the film, every 25 °C from 50 to 650 °C, with rate constants from plane-wave DFT: rev-vdW-DF2's structures and vibrations, and each functional's single points. Doses are 10 Pa of the precursor for 2 s and 100 Pa of each co-reactant for 10 s. optB88-vdW is close kin to rev-vdW-DF2, and RPBE has no dispersion, which can give a molecule a false barrier to landing. The model has only the film's own surface and buries free carbon only where a quantity says so, so it can miss the decomposition that ends a real window. It assumes that by-products never return, so that an uphill cycle can run, that a dose of Si or B limits itself, and that just one layer of a compound film can react in a cycle, and mixes freely. It also assumes that H and a co-reactant's own species don't crowd the precursor's, though in DFT's layers they do. Many windows rest on that, so a note gives rev-vdW-DF2's value with shared crowding where it differs. Each cycle has its own list of steps, whose choice can change a carbon-bearing precursor's growth hundreds of times, and decide whether there is any. A full layer can jam, since a step's products need their whole size in it, which can give a false lack of growth. Growth can be very sensitive to those sizes: making one residue 7% smaller cut one cycle's a hundredfold, and giving fragments that differ only in H their own sizes, in place of one, moved some onsets by over 200 K, in several functionals alike. Growth counts as the film's where it's near its composition, the precursor doesn't go on depositing with its residues, and no one foreign solid stays favoured, with over one atom a nm² of its foreign elements on the face, through all the doses (in unlimited growth, the precursor's) of the last cycle, or of most of the last ones where they swing. One usually is after some dose, so a real film may be impure. Growth doesn't count as self-limited where a longer dose of the precursor, or of a co-reactant with Al or Zn, was found to raise the deposit steeply, to several layers. All four functionals put every checked deposition from a halide, a carbonyl or RuO4 too far uphill, by about half of its enthalpy's mean size, so a lack of growth, or etching, may be false even where they agree. This model missed our pass mark against published processes (70% of each outcome right, and temperatures within 50 K, better than guessing their median and 75% in order). So did an earlier version, whose cases guided its changes. It ran at its own doses, on flat faces, and is fitted to no case, but wasn't built blind to any. Growth counted, self-limited or not, at any temperature that the paper tried, unless one foreign solid stayed favoured. The figures are rev-vdW-DF2's. Its new cases are too few for a pass. Of 6 processes that grew the metal, it grew it in 3, but all of those are just old cases with one more dose. In 6 that grew an oxide or a nitride, it grew no metal, but nothing else either. For 7 precursors, its temperatures of decomposition were a mean 219 K from the published ones (42% of the absolute temperature; +162 K with its sign), or 120 K (23%; +40 K) if their carbon can become graphite, against 85 K for guessing their median. Many of the published ones are only upper bounds, and one is disputed. On the old cases, which are no test of the changes, it grew the metal in 19 of the 24 that did (RPBE in 4, and rev-vdW-DF2 in 2 if every adsorbate crowds every other), and wrongly in 3 of the 11 that didn't. It was off by 78 K (16%; +58 K) in 18 lowest reported temperatures of growth, against 47 K for guessing, and by 267 K (50%; +255 K) in 8 of decomposition, or 126 K (24%; +37 K) with graphite, against 86 K. Temperatures outside 50 to 650 °C count as those ends, and without graphite 9 of the 15 precursors didn't decompose below 650 °C. Most of the processes that grew the metal burn the ligands of Ru, Rh or Ir, and none confirms the model's growth from a chloride, or of a silicide or an aluminide. The model also missed our pass mark on published processes for Co, Cu, Ni, Pt, W and four nitrides, with no silicide or aluminide among them. They were listed beforehand, but the model was then changed after runs on closely related cycles, and a few weren't calculated. In rev-vdW-DF2 it grew the metal in 13 of 15 that did (7 if every adsorbate crowds every other, and 4 in RPBE), though two of those were only a Cu precursor's own decomposition. The count stayed at 13 until more of nitrogen's steps were added, which made it 14, but that came after these results had been seen, so the gain is no test. It grew the metal in just 2 of 12 more that had been set aside as poorer tests. It grew a conducting nitride in 2 of 10 that did, and only from 450 °C. Of 28 that gave an oxide, another nitride or nothing, it wrongly grew the conductor in 11 (4 with that crowding), and nothing in 14. With O₂ or O₃ as the only co-reactant, all 12 processes of Co, Cu, Ni and W really gave oxides, but it gave the metal in 7. It was off by a mean 122 K (23% of the absolute temperature; +89 K with its sign) in 11 lowest reported temperatures of growth, most of all on the nitrides, against 79 K for guessing their median. In 11 temperatures of decomposition, many only bounds and none on Cu or Ni, it was off by 264 K (51%; +264 K), or 135 K (26%; +84 K) with graphite, against 66 K. Those figures count as 650 °C the 2 that didn't grow below that, and the 7 that didn't decompose (1 with graphite)."], "members": [{"member": "Mo₃Si(110)", "note": "No temperature can be given in RPBE. Any metal from the precursor by itself grows at this compound face's rates, though it would soon cover the face, so such growth may be false. The precursor's carbon has no sink in the model's main runs, so any that stays shuts the face, and limits the growth by assumption. A lack of deposition by the precursor alone, or a window's upper end, is therefore no sign that it's stable. In the other limit, if its carbon can also become graphite with no barrier, which may be too easy, the precursor alone first goes on depositing at 100 °C in rev-vdW-DF2. Only bare C atoms and chains become graphite, so any other fragments can jam the face, and delay that by over 100 K. Near or below the simulated amounts of N*, DFT's layers rebuild the face or react, so their saturation is unsure, and a real face may go on reacting.", "rev-vdW-DF2": 398.0, "r²SCAN+rVV10": 473.0, "optB88-vdW": 448.0}, {"member": "Mo₅Si₃(110)", "note": "No temperature can be given in RPBE. Any metal from the precursor by itself grows at this compound face's rates, though it would soon cover the face, so such growth may be false. The precursor's carbon has no sink in the model's main runs, so any that stays shuts the face, and limits the growth by assumption. A lack of deposition by the precursor alone, or a window's upper end, is therefore no sign that it's stable. In the other limit, if its carbon can also become graphite with no barrier, which may be too easy, the precursor alone first goes on depositing at 200 °C in rev-vdW-DF2. Only bare C atoms and chains become graphite, so any other fragments can jam the face, and delay that by over 100 K.", "rev-vdW-DF2": 473.0, "r²SCAN+rVV10": 498.0, "optB88-vdW": 473.0}, {"member": "hexagonal MoSi₂(10-11)", "note": "No temperature can be given in RPBE. Perhaps lower in rev-vdW-DF2 and optB88-vdW. Any metal from the precursor by itself grows at this compound face's rates, though it would soon cover the face, so such growth may be false. The precursor's carbon has no sink in the model's main runs, so any that stays shuts the face, and limits the growth by assumption. A lack of deposition by the precursor alone, or a window's upper end, is therefore no sign that it's stable. In the other limit, if its carbon can also become graphite with no barrier, which may be too easy, the precursor alone first goes on depositing at 50 °C in rev-vdW-DF2. Only bare C atoms and chains become graphite, so any other fragments can jam the face, and delay that by over 100 K. Near or below the simulated amounts of N*, DFT's layers rebuild the face or react, so their saturation is unsure, and a real face may go on reacting.", "rev-vdW-DF2": 323.0, "r²SCAN+rVV10": 348.0, "optB88-vdW": 323.0}, {"member": "tetragonal MoSi₂(110)", "note": "No temperature can be given in RPBE. Any metal from the precursor by itself grows at this compound face's rates, though it would soon cover the face, so such growth may be false. The precursor's carbon has no sink in the model's main runs, so any that stays shuts the face, and limits the growth by assumption. A lack of deposition by the precursor alone, or a window's upper end, is therefore no sign that it's stable. In the other limit, if its carbon can also become graphite with no barrier, which may be too easy, the precursor alone first goes on depositing at 225 °C in rev-vdW-DF2. Only bare C atoms and chains become graphite, so any other fragments can jam the face, and delay that by over 100 K.", "rev-vdW-DF2": 498.0, "r²SCAN+rVV10": 523.0, "optB88-vdW": 473.0}, {"member": "tetragonal MoSi₂(112)", "note": "No temperature can be given in RPBE. Any metal from the precursor by itself grows at this compound face's rates, though it would soon cover the face, so such growth may be false. The precursor's carbon has no sink in the model's main runs, so any that stays shuts the face, and limits the growth by assumption. A lack of deposition by the precursor alone, or a window's upper end, is therefore no sign that it's stable. In the other limit, if its carbon can also become graphite with no barrier, which may be too easy, the precursor alone first goes on depositing at 175 °C in rev-vdW-DF2. Only bare C atoms and chains become graphite, so any other fragments can jam the face, and delay that by over 100 K.", "rev-vdW-DF2": 448.0, "r²SCAN+rVV10": 498.0, "optB88-vdW": 448.0}], "agreement": {"margin": 25.0, "all methods": {"on_each_member's_sign": {"agree": 5, "disagree": 0}, "on_each_pair's_order": {"agree": 4, "disagree": 0, "too_close_to_tell": 6}}, "r²SCAN+rVV10 against rev-vdW-DF2": {"on_each_member's_sign": {"agree": 5, "disagree": 0}, "on_each_pair's_order": {"agree": 5, "disagree": 0, "too_close_to_tell": 5}, "mean_difference": 40.0, "mean_absolute_difference_as_percent_of_the_mean_size": 9.3, "mean_absolute_difference_in_changes_between_members_as_percent_of_their_mean_size": 29.4}, "optB88-vdW against rev-vdW-DF2": {"on_each_member's_sign": {"agree": 5, "disagree": 0}, "on_each_pair's_order": {"agree": 4, "disagree": 0, "too_close_to_tell": 6}, "mean_difference": 5.0, "mean_absolute_difference_as_percent_of_the_mean_size": 3.5, "mean_absolute_difference_in_changes_between_members_as_percent_of_their_mean_size": 35.3}}}, {"quantity": "the lowest temperature at which one dose of the precursor by itself leaves a C atom a nm² in broken ligands, in K", "methods_and_checks": ["Our own mean-field simulations of thermal ALD on one face of the film, every 25 °C from 50 to 650 °C, with rate constants from plane-wave DFT: rev-vdW-DF2's structures and vibrations, and each functional's single points. Doses are 10 Pa of the precursor for 2 s and 100 Pa of each co-reactant for 10 s. optB88-vdW is close kin to rev-vdW-DF2, and RPBE has no dispersion, which can give a molecule a false barrier to landing. The model has only the film's own surface and buries free carbon only where a quantity says so, so it can miss the decomposition that ends a real window. It assumes that by-products never return, so that an uphill cycle can run, that a dose of Si or B limits itself, and that just one layer of a compound film can react in a cycle, and mixes freely. It also assumes that H and a co-reactant's own species don't crowd the precursor's, though in DFT's layers they do. Many windows rest on that, so a note gives rev-vdW-DF2's value with shared crowding where it differs. Each cycle has its own list of steps, whose choice can change a carbon-bearing precursor's growth hundreds of times, and decide whether there is any. A full layer can jam, since a step's products need their whole size in it, which can give a false lack of growth. Growth can be very sensitive to those sizes: making one residue 7% smaller cut one cycle's a hundredfold, and giving fragments that differ only in H their own sizes, in place of one, moved some onsets by over 200 K, in several functionals alike. Growth counts as the film's where it's near its composition, the precursor doesn't go on depositing with its residues, and no one foreign solid stays favoured, with over one atom a nm² of its foreign elements on the face, through all the doses (in unlimited growth, the precursor's) of the last cycle, or of most of the last ones where they swing. One usually is after some dose, so a real film may be impure. Growth doesn't count as self-limited where a longer dose of the precursor, or of a co-reactant with Al or Zn, was found to raise the deposit steeply, to several layers. All four functionals put every checked deposition from a halide, a carbonyl or RuO4 too far uphill, by about half of its enthalpy's mean size, so a lack of growth, or etching, may be false even where they agree. This model missed our pass mark against published processes (70% of each outcome right, and temperatures within 50 K, better than guessing their median and 75% in order). So did an earlier version, whose cases guided its changes. It ran at its own doses, on flat faces, and is fitted to no case, but wasn't built blind to any. Growth counted, self-limited or not, at any temperature that the paper tried, unless one foreign solid stayed favoured. The figures are rev-vdW-DF2's. Its new cases are too few for a pass. Of 6 processes that grew the metal, it grew it in 3, but all of those are just old cases with one more dose. In 6 that grew an oxide or a nitride, it grew no metal, but nothing else either. For 7 precursors, its temperatures of decomposition were a mean 219 K from the published ones (42% of the absolute temperature; +162 K with its sign), or 120 K (23%; +40 K) if their carbon can become graphite, against 85 K for guessing their median. Many of the published ones are only upper bounds, and one is disputed. On the old cases, which are no test of the changes, it grew the metal in 19 of the 24 that did (RPBE in 4, and rev-vdW-DF2 in 2 if every adsorbate crowds every other), and wrongly in 3 of the 11 that didn't. It was off by 78 K (16%; +58 K) in 18 lowest reported temperatures of growth, against 47 K for guessing, and by 267 K (50%; +255 K) in 8 of decomposition, or 126 K (24%; +37 K) with graphite, against 86 K. Temperatures outside 50 to 650 °C count as those ends, and without graphite 9 of the 15 precursors didn't decompose below 650 °C. Most of the processes that grew the metal burn the ligands of Ru, Rh or Ir, and none confirms the model's growth from a chloride, or of a silicide or an aluminide. The model also missed our pass mark on published processes for Co, Cu, Ni, Pt, W and four nitrides, with no silicide or aluminide among them. They were listed beforehand, but the model was then changed after runs on closely related cycles, and a few weren't calculated. In rev-vdW-DF2 it grew the metal in 13 of 15 that did (7 if every adsorbate crowds every other, and 4 in RPBE), though two of those were only a Cu precursor's own decomposition. The count stayed at 13 until more of nitrogen's steps were added, which made it 14, but that came after these results had been seen, so the gain is no test. It grew the metal in just 2 of 12 more that had been set aside as poorer tests. It grew a conducting nitride in 2 of 10 that did, and only from 450 °C. Of 28 that gave an oxide, another nitride or nothing, it wrongly grew the conductor in 11 (4 with that crowding), and nothing in 14. With O₂ or O₃ as the only co-reactant, all 12 processes of Co, Cu, Ni and W really gave oxides, but it gave the metal in 7. It was off by a mean 122 K (23% of the absolute temperature; +89 K with its sign) in 11 lowest reported temperatures of growth, most of all on the nitrides, against 79 K for guessing their median. In 11 temperatures of decomposition, many only bounds and none on Cu or Ni, it was off by 264 K (51%; +264 K), or 135 K (26%; +84 K) with graphite, against 66 K. Those figures count as 650 °C the 2 that didn't grow below that, and the 7 that didn't decompose (1 with graphite)."], "members": [{"member": "Mo₃Si(110)", "note": "None up to 923 K in RPBE. Perhaps lower in rev-vdW-DF2, r²SCAN+rVV10 and optB88-vdW. Any metal from the precursor by itself grows at this compound face's rates, though it would soon cover the face, so such growth may be false. The precursor's carbon has no sink in the model's main runs, so any that stays shuts the face, and limits the growth by assumption. A lack of deposition by the precursor alone, or a window's upper end, is therefore no sign that it's stable. In the other limit, if its carbon can also become graphite with no barrier, which may be too easy, the precursor alone first goes on depositing at 100 °C in rev-vdW-DF2. Only bare C atoms and chains become graphite, so any other fragments can jam the face, and delay that by over 100 K. Near or below the simulated amounts of N*, DFT's layers rebuild the face or react, so their saturation is unsure, and a real face may go on reacting.", "r²SCAN+rVV10": 323.0, "optB88-vdW": 323.0}, {"member": "Mo₅Si₃(110)", "note": "None up to 923 K in RPBE. Perhaps lower in rev-vdW-DF2, r²SCAN+rVV10 and optB88-vdW. Any metal from the precursor by itself grows at this compound face's rates, though it would soon cover the face, so such growth may be false. The precursor's carbon has no sink in the model's main runs, so any that stays shuts the face, and limits the growth by assumption. A lack of deposition by the precursor alone, or a window's upper end, is therefore no sign that it's stable. In the other limit, if its carbon can also become graphite with no barrier, which may be too easy, the precursor alone first goes on depositing at 200 °C in rev-vdW-DF2. Only bare C atoms and chains become graphite, so any other fragments can jam the face, and delay that by over 100 K.", "r²SCAN+rVV10": 323.0, "optB88-vdW": 323.0}, {"member": "hexagonal MoSi₂(10-11)", "note": "None up to 923 K in RPBE. Perhaps lower in rev-vdW-DF2, r²SCAN+rVV10 and optB88-vdW. With shared crowding, none. Any metal from the precursor by itself grows at this compound face's rates, though it would soon cover the face, so such growth may be false. The precursor's carbon has no sink in the model's main runs, so any that stays shuts the face, and limits the growth by assumption. A lack of deposition by the precursor alone, or a window's upper end, is therefore no sign that it's stable. In the other limit, if its carbon can also become graphite with no barrier, which may be too easy, the precursor alone first goes on depositing at 50 °C in rev-vdW-DF2. Only bare C atoms and chains become graphite, so any other fragments can jam the face, and delay that by over 100 K. Near or below the simulated amounts of N*, DFT's layers rebuild the face or react, so their saturation is unsure, and a real face may go on reacting.", "r²SCAN+rVV10": 323.0, "optB88-vdW": 323.0}, {"member": "tetragonal MoSi₂(110)", "note": "None up to 923 K in RPBE. Perhaps lower in rev-vdW-DF2, r²SCAN+rVV10 and optB88-vdW. Any metal from the precursor by itself grows at this compound face's rates, though it would soon cover the face, so such growth may be false. The precursor's carbon has no sink in the model's main runs, so any that stays shuts the face, and limits the growth by assumption. A lack of deposition by the precursor alone, or a window's upper end, is therefore no sign that it's stable. In the other limit, if its carbon can also become graphite with no barrier, which may be too easy, the precursor alone first goes on depositing at 225 °C in rev-vdW-DF2. Only bare C atoms and chains become graphite, so any other fragments can jam the face, and delay that by over 100 K.", "r²SCAN+rVV10": 323.0, "optB88-vdW": 323.0}, {"member": "tetragonal MoSi₂(112)", "note": "None up to 923 K in RPBE. Perhaps lower in rev-vdW-DF2, r²SCAN+rVV10 and optB88-vdW. With shared crowding, none. Any metal from the precursor by itself grows at this compound face's rates, though it would soon cover the face, so such growth may be false. The precursor's carbon has no sink in the model's main runs, so any that stays shuts the face, and limits the growth by assumption. A lack of deposition by the precursor alone, or a window's upper end, is therefore no sign that it's stable. In the other limit, if its carbon can also become graphite with no barrier, which may be too easy, the precursor alone first goes on depositing at 175 °C in rev-vdW-DF2. Only bare C atoms and chains become graphite, so any other fragments can jam the face, and delay that by over 100 K.", "r²SCAN+rVV10": 323.0, "optB88-vdW": 323.0}]}, {"quantity": "the lowest temperature at which the precursor by itself goes on depositing if its carbon can also become graphite with no barrier, in K", "methods_and_checks": ["Our own mean-field simulations of thermal ALD on one face of the film, every 25 °C from 50 to 650 °C, with rate constants from plane-wave DFT: rev-vdW-DF2's structures and vibrations, and each functional's single points. Doses are 10 Pa of the precursor for 2 s and 100 Pa of each co-reactant for 10 s. optB88-vdW is close kin to rev-vdW-DF2, and RPBE has no dispersion, which can give a molecule a false barrier to landing. The model has only the film's own surface and buries free carbon only where a quantity says so, so it can miss the decomposition that ends a real window. It assumes that by-products never return, so that an uphill cycle can run, that a dose of Si or B limits itself, and that just one layer of a compound film can react in a cycle, and mixes freely. It also assumes that H and a co-reactant's own species don't crowd the precursor's, though in DFT's layers they do. Many windows rest on that, so a note gives rev-vdW-DF2's value with shared crowding where it differs. Each cycle has its own list of steps, whose choice can change a carbon-bearing precursor's growth hundreds of times, and decide whether there is any. A full layer can jam, since a step's products need their whole size in it, which can give a false lack of growth. Growth can be very sensitive to those sizes: making one residue 7% smaller cut one cycle's a hundredfold, and giving fragments that differ only in H their own sizes, in place of one, moved some onsets by over 200 K, in several functionals alike. Growth counts as the film's where it's near its composition, the precursor doesn't go on depositing with its residues, and no one foreign solid stays favoured, with over one atom a nm² of its foreign elements on the face, through all the doses (in unlimited growth, the precursor's) of the last cycle, or of most of the last ones where they swing. One usually is after some dose, so a real film may be impure. Growth doesn't count as self-limited where a longer dose of the precursor, or of a co-reactant with Al or Zn, was found to raise the deposit steeply, to several layers. All four functionals put every checked deposition from a halide, a carbonyl or RuO4 too far uphill, by about half of its enthalpy's mean size, so a lack of growth, or etching, may be false even where they agree. This model missed our pass mark against published processes (70% of each outcome right, and temperatures within 50 K, better than guessing their median and 75% in order). So did an earlier version, whose cases guided its changes. It ran at its own doses, on flat faces, and is fitted to no case, but wasn't built blind to any. Growth counted, self-limited or not, at any temperature that the paper tried, unless one foreign solid stayed favoured. The figures are rev-vdW-DF2's. Its new cases are too few for a pass. Of 6 processes that grew the metal, it grew it in 3, but all of those are just old cases with one more dose. In 6 that grew an oxide or a nitride, it grew no metal, but nothing else either. For 7 precursors, its temperatures of decomposition were a mean 219 K from the published ones (42% of the absolute temperature; +162 K with its sign), or 120 K (23%; +40 K) if their carbon can become graphite, against 85 K for guessing their median. Many of the published ones are only upper bounds, and one is disputed. On the old cases, which are no test of the changes, it grew the metal in 19 of the 24 that did (RPBE in 4, and rev-vdW-DF2 in 2 if every adsorbate crowds every other), and wrongly in 3 of the 11 that didn't. It was off by 78 K (16%; +58 K) in 18 lowest reported temperatures of growth, against 47 K for guessing, and by 267 K (50%; +255 K) in 8 of decomposition, or 126 K (24%; +37 K) with graphite, against 86 K. Temperatures outside 50 to 650 °C count as those ends, and without graphite 9 of the 15 precursors didn't decompose below 650 °C. Most of the processes that grew the metal burn the ligands of Ru, Rh or Ir, and none confirms the model's growth from a chloride, or of a silicide or an aluminide. The model also missed our pass mark on published processes for Co, Cu, Ni, Pt, W and four nitrides, with no silicide or aluminide among them. They were listed beforehand, but the model was then changed after runs on closely related cycles, and a few weren't calculated. In rev-vdW-DF2 it grew the metal in 13 of 15 that did (7 if every adsorbate crowds every other, and 4 in RPBE), though two of those were only a Cu precursor's own decomposition. The count stayed at 13 until more of nitrogen's steps were added, which made it 14, but that came after these results had been seen, so the gain is no test. It grew the metal in just 2 of 12 more that had been set aside as poorer tests. It grew a conducting nitride in 2 of 10 that did, and only from 450 °C. Of 28 that gave an oxide, another nitride or nothing, it wrongly grew the conductor in 11 (4 with that crowding), and nothing in 14. With O₂ or O₃ as the only co-reactant, all 12 processes of Co, Cu, Ni and W really gave oxides, but it gave the metal in 7. It was off by a mean 122 K (23% of the absolute temperature; +89 K with its sign) in 11 lowest reported temperatures of growth, most of all on the nitrides, against 79 K for guessing their median. In 11 temperatures of decomposition, many only bounds and none on Cu or Ni, it was off by 264 K (51%; +264 K), or 135 K (26%; +84 K) with graphite, against 66 K. Those figures count as 650 °C the 2 that didn't grow below that, and the 7 that didn't decompose (1 with graphite)."], "members": [{"member": "Mo₃Si(110)", "note": "No temperature can be given in RPBE. With shared crowding, 423 K. Any metal from the precursor by itself grows at this compound face's rates, though it would soon cover the face, so such growth may be false. The precursor's carbon has no sink in the model's main runs, so any that stays shuts the face, and limits the growth by assumption. A lack of deposition by the precursor alone, or a window's upper end, is therefore no sign that it's stable. In the other limit, if its carbon can also become graphite with no barrier, which may be too easy, the precursor alone first goes on depositing at 100 °C in rev-vdW-DF2. Only bare C atoms and chains become graphite, so any other fragments can jam the face, and delay that by over 100 K. Near or below the simulated amounts of N*, DFT's layers rebuild the face or react, so their saturation is unsure, and a real face may go on reacting.", "r²SCAN+rVV10": 448.0}, {"member": "Mo₅Si₃(110)", "note": "No temperature can be given in RPBE. Any metal from the precursor by itself grows at this compound face's rates, though it would soon cover the face, so such growth may be false. The precursor's carbon has no sink in the model's main runs, so any that stays shuts the face, and limits the growth by assumption. A lack of deposition by the precursor alone, or a window's upper end, is therefore no sign that it's stable. In the other limit, if its carbon can also become graphite with no barrier, which may be too easy, the precursor alone first goes on depositing at 200 °C in rev-vdW-DF2. Only bare C atoms and chains become graphite, so any other fragments can jam the face, and delay that by over 100 K.", "rev-vdW-DF2": 473.0, "r²SCAN+rVV10": 498.0, "optB88-vdW": 473.0}, {"member": "hexagonal MoSi₂(10-11)", "note": "No temperature can be given in RPBE. Perhaps lower in rev-vdW-DF2 and optB88-vdW. Any metal from the precursor by itself grows at this compound face's rates, though it would soon cover the face, so such growth may be false. The precursor's carbon has no sink in the model's main runs, so any that stays shuts the face, and limits the growth by assumption. A lack of deposition by the precursor alone, or a window's upper end, is therefore no sign that it's stable. In the other limit, if its carbon can also become graphite with no barrier, which may be too easy, the precursor alone first goes on depositing at 50 °C in rev-vdW-DF2. Only bare C atoms and chains become graphite, so any other fragments can jam the face, and delay that by over 100 K. Near or below the simulated amounts of N*, DFT's layers rebuild the face or react, so their saturation is unsure, and a real face may go on reacting.", "rev-vdW-DF2": 323.0, "r²SCAN+rVV10": 348.0, "optB88-vdW": 323.0}, {"member": "tetragonal MoSi₂(110)", "note": "No temperature can be given in RPBE. Any metal from the precursor by itself grows at this compound face's rates, though it would soon cover the face, so such growth may be false. The precursor's carbon has no sink in the model's main runs, so any that stays shuts the face, and limits the growth by assumption. A lack of deposition by the precursor alone, or a window's upper end, is therefore no sign that it's stable. In the other limit, if its carbon can also become graphite with no barrier, which may be too easy, the precursor alone first goes on depositing at 225 °C in rev-vdW-DF2. Only bare C atoms and chains become graphite, so any other fragments can jam the face, and delay that by over 100 K.", "rev-vdW-DF2": 498.0, "r²SCAN+rVV10": 523.0, "optB88-vdW": 473.0}, {"member": "tetragonal MoSi₂(112)", "note": "No temperature can be given in RPBE. Any metal from the precursor by itself grows at this compound face's rates, though it would soon cover the face, so such growth may be false. The precursor's carbon has no sink in the model's main runs, so any that stays shuts the face, and limits the growth by assumption. A lack of deposition by the precursor alone, or a window's upper end, is therefore no sign that it's stable. In the other limit, if its carbon can also become graphite with no barrier, which may be too easy, the precursor alone first goes on depositing at 175 °C in rev-vdW-DF2. Only bare C atoms and chains become graphite, so any other fragments can jam the face, and delay that by over 100 K.", "rev-vdW-DF2": 448.0, "r²SCAN+rVV10": 498.0, "optB88-vdW": 448.0}]}, {"quantity": "the width of the film's window of self-limited growth up to 400 °C, in K (25 for each temperature in it)", "methods_and_checks": ["Our own mean-field simulations of thermal ALD on one face of the film, every 25 °C from 50 to 650 °C, with rate constants from plane-wave DFT: rev-vdW-DF2's structures and vibrations, and each functional's single points. Doses are 10 Pa of the precursor for 2 s and 100 Pa of each co-reactant for 10 s. optB88-vdW is close kin to rev-vdW-DF2, and RPBE has no dispersion, which can give a molecule a false barrier to landing. The model has only the film's own surface and buries free carbon only where a quantity says so, so it can miss the decomposition that ends a real window. It assumes that by-products never return, so that an uphill cycle can run, that a dose of Si or B limits itself, and that just one layer of a compound film can react in a cycle, and mixes freely. It also assumes that H and a co-reactant's own species don't crowd the precursor's, though in DFT's layers they do. Many windows rest on that, so a note gives rev-vdW-DF2's value with shared crowding where it differs. Each cycle has its own list of steps, whose choice can change a carbon-bearing precursor's growth hundreds of times, and decide whether there is any. A full layer can jam, since a step's products need their whole size in it, which can give a false lack of growth. Growth can be very sensitive to those sizes: making one residue 7% smaller cut one cycle's a hundredfold, and giving fragments that differ only in H their own sizes, in place of one, moved some onsets by over 200 K, in several functionals alike. Growth counts as the film's where it's near its composition, the precursor doesn't go on depositing with its residues, and no one foreign solid stays favoured, with over one atom a nm² of its foreign elements on the face, through all the doses (in unlimited growth, the precursor's) of the last cycle, or of most of the last ones where they swing. One usually is after some dose, so a real film may be impure. Growth doesn't count as self-limited where a longer dose of the precursor, or of a co-reactant with Al or Zn, was found to raise the deposit steeply, to several layers. All four functionals put every checked deposition from a halide, a carbonyl or RuO4 too far uphill, by about half of its enthalpy's mean size, so a lack of growth, or etching, may be false even where they agree. This model missed our pass mark against published processes (70% of each outcome right, and temperatures within 50 K, better than guessing their median and 75% in order). So did an earlier version, whose cases guided its changes. It ran at its own doses, on flat faces, and is fitted to no case, but wasn't built blind to any. Growth counted, self-limited or not, at any temperature that the paper tried, unless one foreign solid stayed favoured. The figures are rev-vdW-DF2's. Its new cases are too few for a pass. Of 6 processes that grew the metal, it grew it in 3, but all of those are just old cases with one more dose. In 6 that grew an oxide or a nitride, it grew no metal, but nothing else either. For 7 precursors, its temperatures of decomposition were a mean 219 K from the published ones (42% of the absolute temperature; +162 K with its sign), or 120 K (23%; +40 K) if their carbon can become graphite, against 85 K for guessing their median. Many of the published ones are only upper bounds, and one is disputed. On the old cases, which are no test of the changes, it grew the metal in 19 of the 24 that did (RPBE in 4, and rev-vdW-DF2 in 2 if every adsorbate crowds every other), and wrongly in 3 of the 11 that didn't. It was off by 78 K (16%; +58 K) in 18 lowest reported temperatures of growth, against 47 K for guessing, and by 267 K (50%; +255 K) in 8 of decomposition, or 126 K (24%; +37 K) with graphite, against 86 K. Temperatures outside 50 to 650 °C count as those ends, and without graphite 9 of the 15 precursors didn't decompose below 650 °C. Most of the processes that grew the metal burn the ligands of Ru, Rh or Ir, and none confirms the model's growth from a chloride, or of a silicide or an aluminide. The model also missed our pass mark on published processes for Co, Cu, Ni, Pt, W and four nitrides, with no silicide or aluminide among them. They were listed beforehand, but the model was then changed after runs on closely related cycles, and a few weren't calculated. In rev-vdW-DF2 it grew the metal in 13 of 15 that did (7 if every adsorbate crowds every other, and 4 in RPBE), though two of those were only a Cu precursor's own decomposition. The count stayed at 13 until more of nitrogen's steps were added, which made it 14, but that came after these results had been seen, so the gain is no test. It grew the metal in just 2 of 12 more that had been set aside as poorer tests. It grew a conducting nitride in 2 of 10 that did, and only from 450 °C. Of 28 that gave an oxide, another nitride or nothing, it wrongly grew the conductor in 11 (4 with that crowding), and nothing in 14. With O₂ or O₃ as the only co-reactant, all 12 processes of Co, Cu, Ni and W really gave oxides, but it gave the metal in 7. It was off by a mean 122 K (23% of the absolute temperature; +89 K with its sign) in 11 lowest reported temperatures of growth, most of all on the nitrides, against 79 K for guessing their median. In 11 temperatures of decomposition, many only bounds and none on Cu or Ni, it was off by 264 K (51%; +264 K), or 135 K (26%; +84 K) with graphite, against 66 K. Those figures count as 650 °C the 2 that didn't grow below that, and the 7 that didn't decompose (1 with graphite)."], "members": [{"member": "Mo₃Si(110)", "note": "Any metal from the precursor by itself grows at this compound face's rates, though it would soon cover the face, so such growth may be false. The precursor's carbon has no sink in the model's main runs, so any that stays shuts the face, and limits the growth by assumption. A lack of deposition by the precursor alone, or a window's upper end, is therefore no sign that it's stable. In the other limit, if its carbon can also become graphite with no barrier, which may be too easy, the precursor alone first goes on depositing at 100 °C in rev-vdW-DF2. Only bare C atoms and chains become graphite, so any other fragments can jam the face, and delay that by over 100 K. Growth counts as self-limited at 225 and 375 to 650 °C in rev-vdW-DF2; 300 to 325 and 450 to 650 °C in r²SCAN+rVV10; 275 to 475 °C in optB88-vdW, though it's unlimited at a lower temperature. Only thresholds tell the two apart, so it may still rise in step with the dose. In rev-vdW-DF2 at 200 and 300 to 400 °C a dose converts or removes nearly all of the main solid in the one layer within reach, so with a deeper reach it might go on. Near or below the simulated amounts of N*, DFT's layers rebuild the face or react, so their saturation is unsure, and a real face may go on reacting.", "rev-vdW-DF2": 0.0, "r²SCAN+rVV10": 0.0, "optB88-vdW": 25.0, "RPBE": 0.0}, {"member": "Mo₅Si₃(110)", "note": "Any metal from the precursor by itself grows at this compound face's rates, though it would soon cover the face, so such growth may be false. The precursor's carbon has no sink in the model's main runs, so any that stays shuts the face, and limits the growth by assumption. A lack of deposition by the precursor alone, or a window's upper end, is therefore no sign that it's stable. In the other limit, if its carbon can also become graphite with no barrier, which may be too easy, the precursor alone first goes on depositing at 200 °C in rev-vdW-DF2. Only bare C atoms and chains become graphite, so any other fragments can jam the face, and delay that by over 100 K.", "rev-vdW-DF2": 0.0, "r²SCAN+rVV10": 0.0, "optB88-vdW": 0.0, "RPBE": 0.0}, {"member": "hexagonal MoSi₂(10-11)", "note": "Any metal from the precursor by itself grows at this compound face's rates, though it would soon cover the face, so such growth may be false. The precursor's carbon has no sink in the model's main runs, so any that stays shuts the face, and limits the growth by assumption. A lack of deposition by the precursor alone, or a window's upper end, is therefore no sign that it's stable. In the other limit, if its carbon can also become graphite with no barrier, which may be too easy, the precursor alone first goes on depositing at 50 °C in rev-vdW-DF2. Only bare C atoms and chains become graphite, so any other fragments can jam the face, and delay that by over 100 K. Near or below the simulated amounts of Cl* and N*, DFT's layers rebuild the face or react, so their saturation is unsure, and a real face may go on reacting.", "rev-vdW-DF2": 0.0, "r²SCAN+rVV10": 0.0, "optB88-vdW": 0.0, "RPBE": 0.0}, {"member": "tetragonal MoSi₂(110)", "note": "Any metal from the precursor by itself grows at this compound face's rates, though it would soon cover the face, so such growth may be false. The precursor's carbon has no sink in the model's main runs, so any that stays shuts the face, and limits the growth by assumption. A lack of deposition by the precursor alone, or a window's upper end, is therefore no sign that it's stable. In the other limit, if its carbon can also become graphite with no barrier, which may be too easy, the precursor alone first goes on depositing at 225 °C in rev-vdW-DF2. Only bare C atoms and chains become graphite, so any other fragments can jam the face, and delay that by over 100 K. Growth counts as self-limited at 525 to 650 °C in rev-vdW-DF2; 525 to 650 °C in r²SCAN+rVV10; 475 to 650 °C in optB88-vdW, though it's unlimited at a lower temperature. Only thresholds tell the two apart, so it may still rise in step with the dose. In rev-vdW-DF2 at 350 to 400 °C a dose converts or removes nearly all of the main solid in the one layer within reach, so with a deeper reach it might go on.", "rev-vdW-DF2": 0.0, "r²SCAN+rVV10": 0.0, "optB88-vdW": 0.0, "RPBE": 0.0}, {"member": "tetragonal MoSi₂(112)", "note": "Any metal from the precursor by itself grows at this compound face's rates, though it would soon cover the face, so such growth may be false. The precursor's carbon has no sink in the model's main runs, so any that stays shuts the face, and limits the growth by assumption. A lack of deposition by the precursor alone, or a window's upper end, is therefore no sign that it's stable. In the other limit, if its carbon can also become graphite with no barrier, which may be too easy, the precursor alone first goes on depositing at 175 °C in rev-vdW-DF2. Only bare C atoms and chains become graphite, so any other fragments can jam the face, and delay that by over 100 K.", "rev-vdW-DF2": 0.0, "r²SCAN+rVV10": 0.0, "optB88-vdW": 0.0, "RPBE": 0.0}], "agreement": {"margin": 25.0, "all methods but RPBE": {"on_each_member's_sign": {"agree": 0, "disagree": 0, "too_close_to_tell": 5}, "on_each_pair's_order": {"agree": 0, "disagree": 0, "too_close_to_tell": 10}}, "all methods": {"on_each_member's_sign": {"agree": 0, "disagree": 0, "too_close_to_tell": 5}, "on_each_pair's_order": {"agree": 0, "disagree": 0, "too_close_to_tell": 10}}, "r²SCAN+rVV10 against rev-vdW-DF2": {"on_each_member's_sign": {"agree": 0, "disagree": 0, "too_close_to_tell": 5}, "on_each_pair's_order": {"agree": 0, "disagree": 0, "too_close_to_tell": 10}, "mean_difference": 0.0, "mean_absolute_difference_as_percent_of_the_mean_size": null, "mean_absolute_difference_in_changes_between_members_as_percent_of_their_mean_size": null}, "optB88-vdW against rev-vdW-DF2": {"on_each_member's_sign": {"agree": 0, "disagree": 0, "too_close_to_tell": 5}, "on_each_pair's_order": {"agree": 0, "disagree": 0, "too_close_to_tell": 10}, "mean_difference": 5.0, "mean_absolute_difference_as_percent_of_the_mean_size": null, "mean_absolute_difference_in_changes_between_members_as_percent_of_their_mean_size": null}, "RPBE against rev-vdW-DF2": {"on_each_member's_sign": {"agree": 0, "disagree": 0, "too_close_to_tell": 5}, "on_each_pair's_order": {"agree": 0, "disagree": 0, "too_close_to_tell": 10}, "mean_difference": 0.0, "mean_absolute_difference_as_percent_of_the_mean_size": null, "mean_absolute_difference_in_changes_between_members_as_percent_of_their_mean_size": null}}}]}